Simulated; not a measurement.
{"formula": "Cs4EuSn3Se9", "space_group": "R3", "property": "Bader charges", "method": {"name": "r²SCAN+rVV10, with Bader's analysis of the density", "program": "our DFT code", "known_error": "In our tests on over 100 crystals, our DFT code's and VASP's mean charges of an element differed by 0.01 e in the median, and by about 0.3 e at most, in perchlorates, where our DFT code's match a calculation with all the electrons."}, "notes": ["Sites are numbered by element in the order of the structure's list, and are given only where an element's atoms differ by 0.05 e or more.", "A Bader charge is not an oxidation state: in a salt it's usually smaller, and in an alloy it also counts how the atoms share the space.", "Our own script averages the atoms' charges, and gives any maximum of the density on a bond between two like atoms of a non-metal or metalloid to those atoms.", "The values leave out spin–orbit coupling.", "The remaining notes are on the crystal's structure and ground state.", "r²SCAN can make the volume of a compound of divalent Eu 5% too small.", "r²SCAN puts europium's filled 4f states too high, so the real gap may be much wider than r²SCAN's.", "The ground state's two gaps alone don't show whether spin–orbit coupling has inverted the bands.", "With spin–orbit coupling a gap in r²SCAN+rVV10 is usually too narrow, unless the bands are inverted, so it needn't be nearer the real one than the gap without.", "r²SCAN+rVV10 can choose the wrong magnetic order, or give one to a crystal that really has none."], "caution": "The crystal's structure or ground state is in some doubt; see the notes after the results.", "values": {"mean_charges_e": {"Cs": 0.8, "Eu": 1.52, "Sn": 1.24, "Se": -0.94}, "charges_of_unlike_sites_e": {"Se1": -0.82, "Se2": -1.0, "Se3": -1.0}, "mean_basin_volumes_Å3": {"Cs": 38.7, "Eu": 21.2, "Sn": 21.4, "Se": 38.4}}, "structure": {"cell": {"a": 14.451, "c": 9.72}, "sites": [["Cs", "3a", 0, 0, 0], ["Cs", "9b", 0.0026, 0.4408, 0.3189], ["Eu", "3a", 0, 0, 0.4645], ["Sn", "9b", 0.0163, 0.5742, 0.9165], ["Se", "9b", 0.0309, 0.595, 0.6532], ["Se", "9b", 0.0308, 0.1908, 0.2962], ["Se", "9b", 0.1705, 0.1166, 0.6835]], "relaxed_in": "r²SCAN+rVV10", "starting_structure": "a guess, made by putting other elements into another crystal's structure, and relaxing or resizing it with learned potentials"}, "ground_state": {"method": "r²SCAN+rVV10", "program": "our DFT code", "energy_above_hull_meV_per_atom": 0, "magnetic_order": "ferromagnetic", "kind_of_order_is_decided_in_this_method": false}, "notes_on_the_results": {"notes": ["The remaining notes are on the crystal's structure and ground state.", "The magnetic order is undecided, since the lowest states are too close to rank with confidence. The spins lie 9.0 Å or more apart and hardly couple, so they would be paramagnetic at all but the lowest temperatures."]}, "run_times": {"this_property": ["Our DFT code, r²SCAN+rVV10 single point with Bader charges (17 atoms, 100 k-points, spin-polarised): 6.4 min on 16 vCPUs (Intel Xeon)."]}}